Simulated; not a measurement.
{"material": "Immm Rb₂PtS₂(011) on Fm-3m ZrO₂(111)", "family": "junctions of semiconductors and insulators", "design": {"substrate": "ZrO2 Fm-3m", "film": "Rb2PtS2", "fit": 1}, "method": "One abrupt interface between two stoichiometric slabs in vacuum, at 0 K, with the film strained to the substrate. Indices are on the axes of each space group's standard setting. Each crystal was relaxed beforehand in r²SCAN+rVV10 in VASP. The learned potential PET-MAD ranked its faces and endings, and with D3 chose the arrangement, and but for magnetic metals and some other magnets set the film's thinning and inner displacements and each slab's far face, which DFT holds as they are. r²SCAN+rVV10 in our DFT code (PAW, 480 eV, dipole correction) relaxed up to 6 Å on each side of the interface, and the same atoms of each slab alone, for up to three pairs of endings. The values are those of the pair with the highest work of separation less the cost of its two cuts, which is the potential's less what the bare slabs gain in DFT. Band edges are those of the unstrained bulk crystals in HSE06, plus any spin–orbit shift from r²SCAN in VASP, lined up by the atoms' potentials in each slab's middle, and followed to the interface along any field there.", "check_against_measurements": {"summary": "The valence offsets were compared with published measurements on 103 pairs, whatever face was measured, and the conduction offsets on 40, many of them derived from measured gaps. They were 0.91 and 0.93 eV off (root mean square). Half of the valence offsets were within 0.38 eV, but 19 missed by over 1 eV, and the worst by 3.9 eV. Sorted afterwards, those with a face that is said to be made neutral by a partly filled plane, or with a warning of a field, did no better than predicting no change, and those with a gap of over 6 eV were about 1.2 eV off. The work and the dipole are unchecked. About a fifth of the library was added after this comparison: most of its magnets, ordered alloys and semimetals, every crystal of over 24 atoms, and those with Pr, Nd or a noble gas.", "properties": {"valence offset": {"bar": "missed, with a mean error in a change of 0.92 eV, against a bar of 0.35 and 1.76 for predicting no change", "least_change_taken_as_resolved": "0.95 eV"}, "conduction offset": {"bar": "missed, with a mean error in a change of 0.70 eV, against a bar of 0.35 and 1.42 for predicting no change", "least_change_taken_as_resolved": "0.95 eV"}}}, "known_limit": "Our DFT code often warns that a k-mesh, which is shifted off Γ, lacks the crystal's symmetry. For 107 bulk crystals with that warning, the HSE06 gaps were within 0.1 eV of VASP's. Its effect on the slabs is untested.", "warnings": ["Nothing tests how far the two crystals would react in time, or whether this interface could be grown. Other faces, endings or oxygen contents can give very different values."], "substrate": {"formula": "ZrO2", "space_group": "Fm-3m", "lattice_lengths_A": [5.081, 5.081, 5.081], "face": "(111)", "cells_in_the_ending": 1, "outer_planes_before_relaxing": "O, Zr at 0.7 Å, O at 1.5 Å, O at 2.9 Å", "on_the_relaxed_bare_face": "each element's outermost atom lies at a depth of 0.0 Å for O and 0.8 Å for Zr", "hse06_gap_eV": 5.0, "r2scan_rvv10_gap_without_spin_orbit_coupling_eV": 3.89, "spin_orbit_coupling_included": true, "bare_ionisation_energy_eV": 7.88, "bare_electron_affinity_eV": 2.88}, "film": {"formula": "Rb2PtS2", "space_group": "Immm", "lattice_lengths_A": [3.641, 7.262, 9.792], "face": "(011)", "cells_in_the_ending": 1, "outer_planes_before_relaxing": "Rb, S at 0.6 Å, Pt at 1.8 Å", "on_the_relaxed_bare_face": "each element's outermost atom lies at a depth of 0.0 Å for Rb, 0.4 Å for S and 1.7 Å for Pt", "note": "The lattice lengths are the unstrained crystal's, and the bare levels the strained film's.", "hse06_gap_eV": 2.41, "r2scan_rvv10_gap_without_spin_orbit_coupling_eV": 1.5, "spin_orbit_coupling_included": true, "bare_ionisation_energy_eV": 3.3, "bare_electron_affinity_eV": 0.89}, "fit": "2 cells of Rb₂PtS₂(011) on 4 of ZrO₂(111), with [100] along [10-1], in 44.7 Å² and 124 atoms; the film is strained by +2.1% and −1.3% in the plane and −0.1% along its normal", "values": {"valence_offset_eV": 3.1, "conduction_offset_eV": 0.52, "work_of_separation_J_per_m2": 0.54, "shortest_distance_across_A": 2.81, "interface_dipole_eV": -1.48, "alignment": "staggered (type II), with the lower conduction edge in ZrO₂ and the higher valence edge in Rb₂PtS₂"}, "standard_errors": {}, "definitions": {"valence_offset_eV": "The film's valence edge less the substrate's.", "conduction_offset_eV": "The film's conduction edge less the substrate's.", "work_of_separation_J_per_m2": "The energy to part the interface into two relaxed slabs, with the film still strained.", "shortest_distance_across_A": "The shortest distance between an atom of the substrate and one of the film.", "interface_dipole_eV": "How far joining raises the film's levels against the substrate's, from where a common vacuum level puts them."}, "search": ["the learned potential PET-MAD, with D3's dispersion, relaxed 32 placings, and has a work of separation of 0.73 J/m² for this one", "ZrO₂ ends, before relaxing and in one cell of its face, in O, Zr at 0.7 Å, O at 1.5 Å, O at 2.9 Å", "Rb₂PtS₂ ends, before relaxing and in one cell of its face, in Rb, S at 0.6 Å, Pt at 1.8 Å"], "other_endings": [], "bonding": "shortest distance across 2.81 Å (Rb–O, the film's atom first); contacts within 1.17 times their covalent radii and 0.7 Å of both atoms' shortest: Rb–O 13.4 per nm² at 2.81–3.19 Å", "structure": {"cell_A": [[3.593, 0.0, 0.0], [0.0, 12.445, 0.0], [0.0, 0.0, 56.0]], "symbols": "O Zr O O Zr O O Zr O O Zr O O Zr O O Zr O O Zr O O Zr O O Zr O O Zr O O Zr O O Zr O O Zr O O Zr O O Zr O O Zr O O Zr O O Zr O O Zr O O Zr O O Zr O O Zr O O Zr O O Zr O O Zr O O Zr O O Zr O O Zr O Rb S Pt S Rb Rb S Pt S Rb Rb S Pt S Rb Rb S Pt S Rb Rb S Pt S Rb Rb S Pt S Rb Rb S Pt S Rb Rb S Pt S Rb", "substrate_atoms": 84, "positions_from_the_learned_potential_A": [[0.0, 2.07, 6.76], [3.59, 12.44, 7.56], [1.8, 1.04, 8.3], [0.0, 12.44, 9.7], [1.79, 1.03, 10.45], [0.0, 2.07, 11.18], [1.8, 1.04, 12.65], [0.0, 2.07, 13.38], [3.59, 0.0, 14.11], [0.0, 2.07, 15.58], [0.0, 0.0, 16.31], [1.8, 1.04, 17.05], [0.0, 0.0, 18.51], [1.8, 1.04, 19.25], [0.0, 2.07, 19.98], [1.78, 1.11, 21.53], [0.0, 2.1, 22.17], [3.5, 12.32, 22.9], [0.17, 1.94, 24.28], [3.39, 0.03, 25.1], [2.12, 1.36, 26.15], [1.8, 5.19, 6.76], [1.79, 3.1, 7.56], [0.0, 4.15, 8.3], [1.8, 3.11, 9.7], [3.59, 4.15, 10.45], [1.8, 5.18, 11.18], [3.59, 4.15, 12.65], [1.8, 5.19, 13.38], [1.8, 3.11, 14.11], [1.8, 5.19, 15.58], [1.8, 3.11, 16.31], [3.59, 4.15, 17.05], [1.8, 3.11, 18.51], [0.0, 4.15, 19.25], [1.8, 5.19, 19.98], [0.05, 4.09, 21.42], [1.87, 5.2, 22.14], [1.89, 3.26, 23.02], [1.93, 5.4, 24.52], [1.97, 3.14, 25.09], [0.16, 4.05, 25.83], [0.0, 8.3, 6.76], [3.59, 6.21, 7.56], [1.8, 7.26, 8.3], [0.0, 6.22, 9.7], [1.79, 7.26, 10.45], [0.0, 8.3, 11.18], [1.8, 7.26, 12.65], [0.0, 8.3, 13.38], [3.59, 6.22, 14.11], [0.0, 8.3, 15.58], [0.0, 6.22, 16.31], [1.8, 7.26, 17.05], [0.0, 6.22, 18.51], [1.8, 7.26, 19.25], [0.0, 8.3, 19.98], [1.81, 7.34, 21.53], [3.59, 8.33, 22.16], [0.09, 6.1, 22.89], [3.42, 8.16, 24.27], [0.2, 6.25, 25.09], [1.47, 7.58, 26.14], [1.8, 11.41, 6.76], [1.79, 9.33, 7.56], [0.0, 10.37, 8.3], [1.8, 9.33, 9.7], [3.59, 10.37, 10.45], [1.8, 11.41, 11.18], [3.59, 10.37, 12.65], [1.8, 11.41, 13.38], [1.8, 9.33, 14.11], [1.8, 11.41, 15.58], [1.8, 9.33, 16.31], [3.59, 10.37, 17.05], [1.8, 9.33, 18.51], [0.0, 10.37, 19.25], [1.8, 11.41, 19.98], [3.54, 10.31, 21.42], [1.73, 11.43, 22.15], [1.7, 9.48, 23.02], [1.66, 11.63, 24.53], [1.62, 9.36, 25.09], [3.42, 10.26, 25.83], [2.67, 4.38, 49.24], [0.87, 1.61, 48.75], [2.67, 0.68, 47.53], [2.67, 5.94, 46.32], [0.87, 3.11, 45.71], [2.67, 12.41, 43.5], [2.67, 3.36, 42.95], [0.87, 2.44, 41.71], [2.67, 1.52, 40.48], [2.67, 4.92, 39.93], [0.87, 1.77, 37.68], [0.87, 5.17, 37.12], [2.67, 4.24, 35.89], [0.87, 3.32, 34.66], [2.67, 0.5, 34.1], [2.67, 3.57, 31.83], [0.88, 0.73, 31.36], [0.85, 6.06, 30.13], [2.64, 5.21, 28.86], [0.56, 2.33, 28.33], [0.88, 10.61, 49.24], [2.67, 7.84, 48.75], [0.87, 6.9, 47.53], [0.87, 12.16, 46.32], [2.66, 9.33, 45.71], [0.87, 6.19, 43.5], [0.87, 9.59, 42.95], [2.67, 8.66, 41.71], [0.87, 7.74, 40.48], [0.87, 11.14, 39.93], [2.67, 7.99, 37.68], [2.67, 11.39, 37.12], [0.87, 10.47, 35.89], [2.67, 9.54, 34.66], [0.87, 6.73, 34.1], [0.88, 9.8, 31.82], [2.65, 6.97, 31.37], [2.67, 12.28, 30.1], [0.89, 11.45, 28.82], [3.0, 8.54, 28.33]], "relaxed_positions_A": [[0.0, 2.07, 6.76], [3.59, 12.44, 7.56], [1.8, 1.04, 8.3], [0.0, 12.44, 9.7], [1.79, 1.03, 10.45], [0.0, 2.07, 11.18], [1.8, 1.04, 12.65], [0.0, 2.07, 13.38], [3.59, 0.0, 14.11], [0.0, 2.07, 15.58], [0.0, 0.0, 16.31], [1.8, 1.04, 17.05], [0.0, 0.0, 18.51], [1.8, 1.04, 19.25], [0.0, 2.07, 19.98], [1.78, 1.13, 21.52], [0.0, 2.1, 22.2], [3.5, 12.31, 22.87], [0.17, 1.91, 24.27], [3.39, 0.03, 25.2], [2.15, 1.42, 26.17], [1.8, 5.19, 6.76], [1.79, 3.1, 7.56], [0.0, 4.15, 8.3], [1.8, 3.11, 9.7], [3.59, 4.15, 10.45], [1.8, 5.18, 11.18], [3.59, 4.15, 12.65], [1.8, 5.19, 13.38], [1.8, 3.11, 14.11], [1.8, 5.19, 15.58], [1.8, 3.11, 16.31], [3.59, 4.15, 17.05], [1.8, 3.11, 18.51], [0.0, 4.15, 19.25], [1.8, 5.19, 19.98], [0.05, 4.07, 21.4], [1.87, 5.22, 22.19], [1.89, 3.27, 23.03], [1.94, 5.46, 24.54], [2.0, 3.16, 25.1], [0.2, 4.05, 25.75], [0.0, 8.3, 6.76], [3.59, 6.21, 7.56], [1.8, 7.26, 8.3], [0.0, 6.22, 9.7], [1.79, 7.26, 10.45], [0.0, 8.3, 11.18], [1.8, 7.26, 12.65], [0.0, 8.3, 13.38], [3.59, 6.22, 14.11], [0.0, 8.3, 15.58], [0.0, 6.22, 16.31], [1.8, 7.26, 17.05], [0.0, 6.22, 18.51], [1.8, 7.26, 19.25], [0.0, 8.3, 19.98], [1.81, 7.35, 21.52], [3.59, 8.32, 22.19], [0.09, 6.09, 22.87], [3.42, 8.13, 24.27], [0.21, 6.26, 25.19], [1.44, 7.64, 26.16], [1.8, 11.41, 6.76], [1.79, 9.33, 7.56], [0.0, 10.37, 8.3], [1.8, 9.33, 9.7], [3.59, 10.37, 10.45], [1.8, 11.41, 11.18], [3.59, 10.37, 12.65], [1.8, 11.41, 13.38], [1.8, 9.33, 14.11], [1.8, 11.41, 15.58], [1.8, 9.33, 16.31], [3.59, 10.37, 17.05], [1.8, 9.33, 18.51], [0.0, 10.37, 19.25], [1.8, 11.41, 19.98], [3.54, 10.3, 21.4], [1.72, 11.44, 22.19], [1.7, 9.5, 23.03], [1.66, 11.69, 24.54], [1.59, 9.38, 25.1], [3.39, 10.27, 25.75], [2.68, 4.37, 49.04], [0.88, 1.6, 48.56], [2.67, 0.67, 47.34], [2.67, 5.92, 46.13], [0.87, 3.09, 45.52], [2.67, 12.39, 43.31], [2.67, 3.35, 42.75], [0.88, 2.42, 41.52], [2.67, 1.5, 40.29], [2.67, 4.91, 39.73], [0.88, 1.76, 37.48], [0.88, 5.16, 36.93], [2.67, 4.23, 35.7], [0.88, 3.31, 34.46], [2.67, 0.49, 33.91], [2.66, 3.58, 31.67], [0.88, 0.66, 31.14], [0.88, 6.05, 29.83], [2.66, 5.27, 28.5], [0.64, 2.41, 28.34], [0.88, 10.59, 49.04], [2.67, 7.82, 48.56], [0.88, 6.89, 47.34], [0.87, 12.14, 46.13], [2.67, 9.32, 45.52], [0.88, 6.17, 43.31], [0.88, 9.57, 42.75], [2.67, 8.65, 41.52], [0.88, 7.72, 40.29], [0.87, 11.13, 39.73], [2.67, 7.98, 37.48], [2.67, 11.38, 36.93], [0.88, 10.45, 35.7], [2.67, 9.53, 34.46], [0.87, 6.71, 33.91], [0.88, 9.81, 31.67], [2.67, 6.89, 31.14], [2.67, 12.28, 29.82], [0.89, 11.5, 28.48], [2.92, 8.62, 28.34]], "largest_force_eV_per_A": 0.022}, "run_times": ["structure search with the learned potential PET-MAD and D3 (124 atoms): 481 s on 16 vCPUs (AMD EPYC).", "r²SCAN+rVV10 potentials and edges of a bulk crystal in our DFT code, 2 runs (3 to 5 atoms): 3 to 21 s each on 16 vCPUs (AMD EPYC, Intel Xeon).", "HSE06 band edges of a bulk crystal in our DFT code, 2 runs (3 to 5 atoms): 7 to 13 s each on 16 vCPUs (AMD EPYC, Intel Xeon).", "r²SCAN+rVV10 relaxation of a slab in our DFT code, 3 runs (40 to 124 atoms): 117 to 643 s each on 16 vCPUs (Intel Xeon).", "r²SCAN+rVV10 single point of a slab in our DFT code, 3 runs (40 to 124 atoms): 32 to 156 s each on 16 vCPUs (Intel Xeon)."]}